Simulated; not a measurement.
{"formula": "AgAsOF4", "space_group": "P2_1/c", "property": "elastic stiffness", "method": {"name": "r²SCAN, from the stresses under small strains with the atoms relaxed, at 0 K", "program": "dft", "known_error": "In our tests of r²SCAN on semiconductors and insulators without moments, the bulk modulus was typically 6% from the measured one (167 crystals), and the shear modulus 4%, mostly too high (57)."}, "notes": ["The remaining notes are on the crystal's structure and ground state.", "r²SCAN puts Cu's and Ag's filled d levels too high, so such a compound's gap is typically 1 to 2 eV too narrow, and can close."], "caution": "Some of these results are doubtful; see the notes after them.", "values": {"bulk_modulus_GPa": null, "shear_modulus_GPa": null, "young_modulus_GPa": null, "poisson_ratio": null, "elastically_stable": null, "elastic_constants_GPa": null, "density_g_per_cm3": 5.0}, "structure": {"cell": {"a": 4.94, "b": 6.073, "c": 12.44, "beta": 102.05}, "sites": [["Ag", "4e", 0.121, 0.1441, 0.1387], ["As", "4e", 0.4553, 0.1316, 0.4097], ["O", "4e", 0.3458, 0.1105, 0.5393], ["F", "4e", 0.1716, 0.5262, 0.837], ["F", "4e", 0.2499, 0.1363, 0.8694], ["F", "4e", 0.2693, 0.6861, 0.5356], ["F", "4e", 0.423, 0.6345, 0.2121]], "relaxed_in": "r²SCAN", "starting_structure": "a guess, made by putting other elements into another crystal's structure, and relaxing or resizing it with learned potentials"}, "ground_state": {"method": "r²SCAN", "program": "dft", "energy_above_hull_meV_per_atom": 0, "magnetic_order": "none"}, "notes_on_the_results": {"notes": ["A strain of about 1% moves atoms by up to 0.21 Å, too far for the stresses to be taken as linear in it, so there are no reliable elastic constants. The crystal is very soft along that motion, or unstable. Atoms of the site F2, counting that element's sites in the structure's order, move furthest, one of them roughly along [2−21], under the strain ε₂ = −1%, ε₄ = +1.5% (x along a and y in the plane of a and b).", "A linear fit to the stresses all the same gives, in GPa, C₁₁ = 38.3, C₁₂ = 26.2, C₁₃ = 30.4, C₂₂ = 47.7, C₂₃ = 39.2, C₃₃ = 67.1, C₄₄ = 13.0, C₅₅ = 10.4, C₆₆ = 17.1, C₁₅ = 5.5, C₂₅ = −3.3, C₃₅ = 11.0, C₄₆ = −7.4 (atoms relaxed under strains of about 1%, x along a and y in the plane of a and b). Hill's mean of those gives a bulk modulus of 35.4 GPa and a shear modulus of 9.0 GPa. These numbers may be far off, and don't count as results."]}, "run_times": {"this_property": ["r²SCAN relaxation in a fixed cell for the elastic constants, 8 runs (28 atoms, 48 k-points): from 27 s (6 steps) to 73 s (7 steps) on 16 vCPUs, summing to 5.4 min."]}}